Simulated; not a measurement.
{"reaction": "SiHCl3 + CH3 → SiCl3 + CH4", "what": "Abstraction in the gas: CH3 takes H from Si.", "about": "One reaction of two uncharged molecules in the gas. The first is a precursor for atomic layer or chemical vapour deposition, a fragment of one or the product of its earlier exchanges, and the other a co-reactant, etchant, by-product or radical that it may meet. Such reactions run where doses overlap, and are only analogues of those on a surface. The reaction was listed by rule, so the same pair may react faster in another way, and its molecules may never have been made. Each is taken as a monomer, though some, such as BH3 and many of Al's, dimerise. Formulas show which atoms are joined, and no multiple bonds.", "method": {"program": "PySCF 2.15.1, in Gaussian basis sets with density fitting. Elements beyond Kr have scalar-relativistic core potentials, and lighter ones no relativity.", "search": "The learned potential OrbMol-v2 searched each molecule's shapes, conformers and spins. It sought the path from random guesses with the bonds half made, and by drawing the free molecules together, and followed each saddle down on both sides. Isomers of one complex are taken to interconvert freely.", "structures": "The lowest few forms of each molecule and the lowest path's saddles were relaxed in ωB97X-D3(BJ), in def2-TZVP with def2-SVP on C and H. So were that path's intermediates, and the reactants' complex and the deepest one where the potential binds them by over 34 kJ/mol, in one whole spin. That functional also gave the harmonic vibrations (by finite differences), the dipoles, the Mayer bond orders and the Hirshfeld charges, whose free atoms are spherical, spin-restricted Hartree–Fock ones.", "energies": "Single points on those structures in def2-TZVPD, with no counterpoise correction. ωB97M-V is the main method, and each molecule has the spin that is lowest in it. Open shells are unrestricted, and so is a singlet saddle, pair's complex or molecule with a partly filled d shell, where ωB97X-D3(BJ) finds that lower. Those states were tested for stability only in that functional, from which the others start. The d⁰ molecules of Cr, Ru and Os were tested too, unless a doubt says otherwise, but are taken as open shells only where all four functionals prefer that by 8 kJ/mol or more, since exact exchange favours it. Other singlet molecules are restricted and untested. r²SCAN has no exact exchange, and usually puts barriers too low. Spin–orbit coupling is left out, but for the levels of free O, OH and halogen atoms, which are from separate first-order PBE0 runs in our DFT code.", "CCSD(T)": "On restricted Hartree–Fock orbitals with a frozen core, in def2-TZVPP, plus MP2's change on going to def2-QZVPP. It isn't extrapolated to a complete basis. Transition metals' outer s and p shells, and the d shells of Ga to Br and In to I, are correlated in these valence bases with no counterpoise correction, which overbinds their saddles and complexes (by up to 26 kJ/mol, or 39%, in a few tests in MP2).", "thermal_terms": "Ideal gases at 1 bar, of rigid rotors with unscaled harmonic vibrations, each in one conformer. The entropy of modes under about 100 cm⁻¹ is damped by Grimme's formula. All the methods share these terms.", "rates": "Transition-state theory from the free reactants over each saddle, with Eckart's tunnelling. That is in series with their meeting, as hard spheres 5 Å across, and with the products' parting, by detailed balance with such a meeting (or for a single product, with its falling apart at kT/h). They're forward rates, in the limit of high pressure, with any complex in a steady state. An error of 10 kJ/mol changes one eightfold at 300 °C. The shared entropies' error can be tenfold too, and isn't in the spread."}, "known_errors": ["Against measurements on small molecules, ωB97M-V missed three of our five marks. Its reaction enthalpies are off by 7 kJ/mol on average (8%) in 27 cases with no transition metal, which passed, and by 20 (24%) in 14 with one, which missed. Its 16 rates of abstraction are off threefold on average, which passed. Its 12 other rates are off twentyfold, and their changes between like cases by 106%, which missed. The worst are its only two of transition metals: Ti(NMe2)4 with NH3 is ten million times too slow, for no known reason, and Fe(CO)4 with H2, which changes spin, 20,000 times too fast. Its 20 activation energies are off by 7 kJ/mol (42%), which missed. In that order CCSD(T), which lacks that Ti case, is off by 6%, 16%, elevenfold, eightfold and 21%. Four more cases have no calculated rate. Nearly all the rates are of silanes and germanes, and none is of Mo, W, Ru, Rh or Ir, nor of an exchange between centres, a silylation, an addition to an oxo or a transfer of O.", "In 47 random cases with a rate, most of them small, a separate search from other random starts gave one over ten times higher in 1 (2%), by 300,000 times, and over ten times lower in 2.", "DFT refines only the potential's lowest saddle for a stage, unless that fails. "], "molecules": {"SiHCl3": {"spin": "singlet", "reacting_bonds": ["Si–H 1.47 Å, order 0.94"], "charges_e": ["Si +0.35"], "dipole_D": 0.83, "symmetry_number": 3}, "CH3": {"spin": "doublet", "dipole_D": 0.0, "symmetry_number": 6}, "SiCl3": {"spin": "doublet", "dipole_D": 0.59, "symmetry_number": 3}, "CH4": {"spin": "singlet", "reacting_bonds": ["C–H 1.10 Å, order 1.00"], "dipole_D": 0.0, "symmetry_number": 12}}, "reaction_enthalpy_at_298_K_kJ_mol": {"ωB97M-V": -50.5, "PW6B95-D3(BJ)": -63.2, "PBE0-D3(BJ)": -61.4, "r²SCAN-D4": -55.0, "CCSD(T)": -47.5, "range": "15.7 kJ/mol, 28% of their mean size", "signs": "agree"}, "of_which_zero_point_kJ_mol": 15.5, "reaction_entropy_at_298_K_J_mol_K": -3.5, "ωB97M-V_reaction_free_energy_at_1_bar_kJ_mol": {"100 °C": -49.1, "200 °C": -48.3, "300 °C": -47.4, "400 °C": -46.3}, "paths": [{"whole_spin": "doublet", "tries": 192, "path": "The lowest found. A lower one may exist.", "stages": [{"saddle_between": "the reactants' complex and the products' complex, by descents in DFT", "imaginary_mode_cm-1": "962i", "enthalpy_over_the_free_reactants_at_298_K_kJ_mol": {"ωB97M-V": 23.6, "PW6B95-D3(BJ)": 11.7, "PBE0-D3(BJ)": 6.8, "r²SCAN-D4": 10.4, "CCSD(T)": 28.6, "range": "21.8 kJ/mol, 134% of their mean size", "signs": "agree"}, "of_which_zero_point_kJ_mol": 0.4, "entropy_at_298_K_J_mol_K": -117.1, "parting": ["Si–H 1.58 Å, order 0.73"], "forming": ["C–H 1.58 Å, order 0.28"], "charge_on_the_first_reactants_atoms_e": -0.04, "spin_on_them": 0.33, "structure_Å": "Cl 0.00 0.00 0.00; Si 0.87 0.62 -1.73; H -0.01 1.75 -2.42; Cl 1.05 -0.98 -2.98; Cl 2.73 1.34 -1.31; C -0.88 2.87 -3.11; H -0.13 3.64 -3.29; H -1.25 2.34 -3.99; H -1.61 3.08 -2.32"}]}], "rates": {"°C": [100, 200, 300, 400], "log10_rate_constant_cm3_per_molecule_and_s": {"ωB97M-V": [-15.7, -15.0, -14.6, -14.2], "PW6B95-D3(BJ)": [-14.1, -13.7, -13.5, -13.3], "PBE0-D3(BJ)": [-13.4, -13.2, -13.0, -12.9], "r²SCAN-D4": [-13.9, -13.6, -13.4, -13.2], "CCSD(T)": [-16.4, -15.6, -15.0, -14.6], "range": [3.0, 2.4, 2.0, 1.7]}, "ωB97M-V_log10_chance_per_collision": [-6.5, -5.9, -5.4, -5.1], "ωB97M-V_limited_at_300_°C_by": "a saddle", "ωB97M-V_tunnelling_factor_at_the_highest_saddle": [1.8, 1.5, 1.3, 1.2]}, "run_times": ["search over shapes, conformers and spins, with the learned potential OrbMol-v2, 4 runs (4 to 5 atoms): 9 to 15 s each on 4 vCPUs (AMD EPYC, Intel Xeon).", "ωB97X-D3(BJ) relaxations and vibrations, and single points in four functionals, in PySCF (5 atoms): 83 s on 8 vCPUs (Intel Xeon).", "ωB97X-D3(BJ) relaxations and vibrations, and single points in four functionals, in PySCF, 3 runs (4 to 5 atoms): 15 to 217 s each on 4 vCPUs (AMD EPYC).", "search for a reaction's path, with the learned potential OrbMol-v2, 2 runs (9 atoms): 80 to 149 s each on 16 vCPUs (Intel Xeon).", "ωB97X-D3(BJ) saddle search and vibrations, and single points in four functionals, in PySCF (9 atoms): 616 s on 8 vCPUs (AMD EPYC).", "CCSD(T) in a triple-zeta basis, and MP2 in that and a quadruple-zeta one, in PySCF (9 atoms): 1,092 s on 16 vCPUs (AMD EPYC).", "CCSD(T) in a triple-zeta basis, and MP2 in that and a quadruple-zeta one, in PySCF, 3 runs (4 to 5 atoms): 7 to 143 s each on 4 vCPUs (AMD EPYC).", "CCSD(T) in a triple-zeta basis, and MP2 in that and a quadruple-zeta one, in PySCF (4 atoms): 302 s on 8 vCPUs (AMD EPYC)."]}